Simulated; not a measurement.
{"series": "Interstitials diffusing along the coincidence interface of Al3Sc(111) with N-terminated TiN(111)", "what_changes": "the moving element", "about": "These values are gathered from the members' own records, and the series may have further members that aren't given here. A pair of members is compared in the methods that have both. The methods disagree on it if two put it in opposite orders, each by more than any stated margin, and it's otherwise too close to tell if one is within that margin. Signs are counted likewise. A percentage is null where the mean size is within the margin. Agreement between methods doesn't show that they're right.", "quantities": [{"quantity": "migration barrier in the easiest direction, in eV", "methods_and_checks": ["r²SCAN forms and saddles in the DFT code, from a learned potential's search, with the other methods as single points on those structures, scaled to their own lattices. They're at 0 K, with one defect in a small periodic cell. Each migration barrier counts from the lowest state in its own cell, so an interface that binds the mover can have a higher one than the crystal and still carry more. A migration barrier leaves out the cost of forming the defect. Antisites weren't sought beside a guest, while one of the host's own defects stands for any small group that was found with that atom less or more. Guests weren't tried inside the liner or cap. This sort missed its lab check, of activation energies along wires' interfaces. Differences between liners or caps were off by 0.39 eV, or 128% of their measured size. Real liners and caps are often amorphous, and ours are crystals."], "members": [{"member": "H as an interstitial", "r²SCAN": 0.76, "PBEsol": 0.63, "RPBE": 0.67}, {"member": "C as an interstitial", "r²SCAN": 1.11, "PBEsol": 1.14, "RPBE": 1.02}, {"member": "N as an interstitial", "r²SCAN": 0.32, "PBEsol": 0.21, "RPBE": 0.26}, {"member": "O as an interstitial", "r²SCAN": 1.13, "PBEsol": 0.87, "RPBE": 0.94}, {"member": "the Al interstitial", "r²SCAN": 0.13, "PBEsol": 0.12, "RPBE": 0.12}, {"member": "the Sc interstitial", "note": "At the interface its lowest form is Sc on Al and what that has displaced, which in r²SCAN is 1.70 eV under the lowest listed one with no antisite. In the perfect crystal its lowest form is Sc on Al and what that has displaced, which in r²SCAN is 0.26 eV under the lowest listed one with no antisite. For the Sc interstitial, at the interface: its lowest form has an atom on another element's site, and might come apart. For the Sc interstitial, at the interface: its route along [10-1] passes a form with an atom on another element's site, and such routes weren't sought systematically.", "r²SCAN": 2.64, "PBEsol": 2.48, "RPBE": 2.4}], "agreement": {"margin": 0.05, "all methods": {"on_each_member's_sign": {"agree": 6, "disagree": 0}, "on_each_pair's_order": {"agree": 14, "disagree": 0, "too_close_to_tell": 1}}, "PBEsol against r²SCAN": {"on_each_member's_sign": {"agree": 6, "disagree": 0}, "on_each_pair's_order": {"agree": 14, "disagree": 0, "too_close_to_tell": 1}, "mean_difference": -0.107, "mean_absolute_difference_as_percent_of_the_mean_size": 11.5, "mean_absolute_difference_in_changes_between_members_as_percent_of_their_mean_size": 12.5}, "RPBE against r²SCAN": {"on_each_member's_sign": {"agree": 6, "disagree": 0}, "on_each_pair's_order": {"agree": 14, "disagree": 0, "too_close_to_tell": 1}, "mean_difference": -0.113, "mean_absolute_difference_as_percent_of_the_mean_size": 11.2, "mean_absolute_difference_in_changes_between_members_as_percent_of_their_mean_size": 10.0}}}, {"quantity": "segregation energy of the lowest state, in eV (negative where it's bound)", "methods_and_checks": ["r²SCAN forms and saddles in the DFT code, from a learned potential's search, with the other methods as single points on those structures, scaled to their own lattices. They're at 0 K, with one defect in a small periodic cell. Each migration barrier counts from the lowest state in its own cell, so an interface that binds the mover can have a higher one than the crystal and still carry more. A migration barrier leaves out the cost of forming the defect. Antisites weren't sought beside a guest, while one of the host's own defects stands for any small group that was found with that atom less or more. Guests weren't tried inside the liner or cap. This sort missed its lab check, of activation energies along wires' interfaces. Differences between liners or caps were off by 0.39 eV, or 128% of their measured size. Real liners and caps are often amorphous, and ours are crystals."], "members": [{"member": "H as an interstitial", "r²SCAN": -0.9, "PBEsol": -0.77, "RPBE": -0.78}, {"member": "C as an interstitial", "r²SCAN": -0.12, "PBEsol": -0.1, "RPBE": -0.1}, {"member": "N as an interstitial", "r²SCAN": -0.22, "PBEsol": 0.03, "RPBE": -0.17}, {"member": "O as an interstitial", "r²SCAN": -1.09, "PBEsol": -0.93, "RPBE": -0.88}, {"member": "the Al interstitial", "r²SCAN": -0.6, "PBEsol": -0.59, "RPBE": -0.56}, {"member": "the Sc interstitial", "note": "At the interface its lowest form is Sc on Al and what that has displaced, which in r²SCAN is 1.70 eV under the lowest listed one with no antisite. In the perfect crystal its lowest form is Sc on Al and what that has displaced, which in r²SCAN is 0.26 eV under the lowest listed one with no antisite. For the Sc interstitial, at the interface: its lowest form has an atom on another element's site, and might come apart. For the Sc interstitial, at the interface: its route along [10-1] passes a form with an atom on another element's site, and such routes weren't sought systematically. For the Sc interstitial, in the perfect crystal: its lowest form has an atom on another element's site, and might come apart. For the Sc interstitial, in the perfect crystal: its route in any direction passes a form with an atom on another element's site, and such routes weren't sought systematically.", "r²SCAN": -2.06, "PBEsol": -1.95, "RPBE": -1.85}], "agreement": {"margin": 0.05, "all methods": {"on_each_member's_sign": {"agree": 5, "disagree": 0, "too_close_to_tell": 1}, "on_each_pair's_order": {"agree": 14, "disagree": 1}}, "PBEsol against r²SCAN": {"on_each_member's_sign": {"agree": 5, "disagree": 0, "too_close_to_tell": 1}, "on_each_pair's_order": {"agree": 14, "disagree": 1}, "mean_difference": 0.113, "mean_absolute_difference_as_percent_of_the_mean_size": 13.6, "mean_absolute_difference_in_changes_between_members_as_percent_of_their_mean_size": 13.0}, "RPBE against r²SCAN": {"on_each_member's_sign": {"agree": 6, "disagree": 0}, "on_each_pair's_order": {"agree": 15, "disagree": 0}, "mean_difference": 0.108, "mean_absolute_difference_as_percent_of_the_mean_size": 13.0, "mean_absolute_difference_in_changes_between_members_as_percent_of_their_mean_size": 12.1}}}, {"quantity": "migration barrier in the easiest direction less the perfect crystal's, in eV", "methods_and_checks": ["r²SCAN forms and saddles in the DFT code, from a learned potential's search, with the other methods as single points on those structures, scaled to their own lattices. They're at 0 K, with one defect in a small periodic cell. Each migration barrier counts from the lowest state in its own cell, so an interface that binds the mover can have a higher one than the crystal and still carry more. A migration barrier leaves out the cost of forming the defect. Antisites weren't sought beside a guest, while one of the host's own defects stands for any small group that was found with that atom less or more. Guests weren't tried inside the liner or cap. This sort missed its lab check, of activation energies along wires' interfaces. Differences between liners or caps were off by 0.39 eV, or 128% of their measured size. Real liners and caps are often amorphous, and ours are crystals."], "members": [{"member": "H as an interstitial", "r²SCAN": 0.6, "PBEsol": 0.43, "RPBE": 0.53}, {"member": "C as an interstitial", "r²SCAN": -0.87, "PBEsol": -0.76, "RPBE": -0.73}, {"member": "N as an interstitial", "r²SCAN": -0.74, "PBEsol": -0.89, "RPBE": -0.64}, {"member": "O as an interstitial", "r²SCAN": 0.55, "PBEsol": 0.45, "RPBE": 0.42}, {"member": "the Al interstitial", "r²SCAN": 0.05, "PBEsol": 0.08, "RPBE": 0.06}, {"member": "the Sc interstitial", "note": "At the interface its lowest form is Sc on Al and what that has displaced, which in r²SCAN is 1.70 eV under the lowest listed one with no antisite. In the perfect crystal its lowest form is Sc on Al and what that has displaced, which in r²SCAN is 0.26 eV under the lowest listed one with no antisite. For the Sc interstitial, at the interface: its lowest form has an atom on another element's site, and might come apart. For the Sc interstitial, at the interface: its route along [10-1] passes a form with an atom on another element's site, and such routes weren't sought systematically. For the Sc interstitial, in the perfect crystal: its lowest form has an atom on another element's site, and might come apart. For the Sc interstitial, in the perfect crystal: its route in any direction passes a form with an atom on another element's site, and such routes weren't sought systematically.", "r²SCAN": 1.84, "PBEsol": 1.67, "RPBE": 1.61}], "agreement": {"margin": 0.05, "all methods": {"on_each_member's_sign": {"agree": 5, "disagree": 0, "too_close_to_tell": 1}, "on_each_pair's_order": {"agree": 13, "disagree": 1, "too_close_to_tell": 1}}, "PBEsol against r²SCAN": {"on_each_member's_sign": {"agree": 5, "disagree": 0, "too_close_to_tell": 1}, "on_each_pair's_order": {"agree": 13, "disagree": 1, "too_close_to_tell": 1}, "mean_difference": -0.075, "mean_absolute_difference_as_percent_of_the_mean_size": 15.7, "mean_absolute_difference_in_changes_between_members_as_percent_of_their_mean_size": 11.3}, "RPBE against r²SCAN": {"on_each_member's_sign": {"agree": 5, "disagree": 0, "too_close_to_tell": 1}, "on_each_pair's_order": {"agree": 14, "disagree": 0, "too_close_to_tell": 1}, "mean_difference": -0.03, "mean_absolute_difference_as_percent_of_the_mean_size": 14.6, "mean_absolute_difference_in_changes_between_members_as_percent_of_their_mean_size": 14.5}}}, {"quantity": "activation energy of that mover's dilute flux in the easiest direction less the perfect crystal's, in eV (with the segregation energy counted)", "methods_and_checks": ["r²SCAN forms and saddles in the DFT code, from a learned potential's search, with the other methods as single points on those structures, scaled to their own lattices. They're at 0 K, with one defect in a small periodic cell. Each migration barrier counts from the lowest state in its own cell, so an interface that binds the mover can have a higher one than the crystal and still carry more. A migration barrier leaves out the cost of forming the defect. Antisites weren't sought beside a guest, while one of the host's own defects stands for any small group that was found with that atom less or more. Guests weren't tried inside the liner or cap. This sort missed its lab check, of activation energies along wires' interfaces. Differences between liners or caps were off by 0.39 eV, or 128% of their measured size. Real liners and caps are often amorphous, and ours are crystals."], "members": [{"member": "H as an interstitial", "r²SCAN": -0.3, "PBEsol": -0.34, "RPBE": -0.25}, {"member": "C as an interstitial", "r²SCAN": -0.99, "PBEsol": -0.86, "RPBE": -0.83}, {"member": "N as an interstitial", "r²SCAN": -0.97, "PBEsol": -0.86, "RPBE": -0.82}, {"member": "O as an interstitial", "r²SCAN": -0.54, "PBEsol": -0.49, "RPBE": -0.45}, {"member": "the Al interstitial", "r²SCAN": -0.54, "PBEsol": -0.51, "RPBE": -0.5}, {"member": "the Sc interstitial", "note": "At the interface its lowest form is Sc on Al and what that has displaced, which in r²SCAN is 1.70 eV under the lowest listed one with no antisite. In the perfect crystal its lowest form is Sc on Al and what that has displaced, which in r²SCAN is 0.26 eV under the lowest listed one with no antisite. For the Sc interstitial, at the interface: its lowest form has an atom on another element's site, and might come apart. For the Sc interstitial, at the interface: its route along [10-1] passes a form with an atom on another element's site, and such routes weren't sought systematically. For the Sc interstitial, in the perfect crystal: its lowest form has an atom on another element's site, and might come apart. For the Sc interstitial, in the perfect crystal: its route in any direction passes a form with an atom on another element's site, and such routes weren't sought systematically.", "r²SCAN": -0.22, "PBEsol": -0.28, "RPBE": -0.24}], "agreement": {"margin": 0.05, "all methods": {"on_each_member's_sign": {"agree": 6, "disagree": 0}, "on_each_pair's_order": {"agree": 12, "disagree": 0, "too_close_to_tell": 3}}, "PBEsol against r²SCAN": {"on_each_member's_sign": {"agree": 6, "disagree": 0}, "on_each_pair's_order": {"agree": 13, "disagree": 0, "too_close_to_tell": 2}, "mean_difference": 0.0367, "mean_absolute_difference_as_percent_of_the_mean_size": 11.8, "mean_absolute_difference_in_changes_between_members_as_percent_of_their_mean_size": 24.2}, "RPBE against r²SCAN": {"on_each_member's_sign": {"agree": 6, "disagree": 0}, "on_each_pair's_order": {"agree": 12, "disagree": 0, "too_close_to_tell": 3}, "mean_difference": 0.0783, "mean_absolute_difference_as_percent_of_the_mean_size": 14.3, "mean_absolute_difference_in_changes_between_members_as_percent_of_their_mean_size": 21.7}}}]}